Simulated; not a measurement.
{"series": "Reactions of SiH4 in the gas: exchange at Si–H", "what_changes": "the other molecule", "about": "These values are gathered from the members' own records, and the series may have further members that aren't given here. A pair of members is compared in the methods that have both. The methods disagree on it if two put it in opposite orders, each by more than any stated margin, and it's otherwise too close to tell if one is within that margin. Signs are counted likewise. A percentage is null where the mean size is within the margin. Agreement between methods doesn't show that they're right.", "quantities": [{"quantity": "the reaction's enthalpy at 298 K, in kJ/mol", "methods_and_checks": ["Single points in def2-TZVPD in PySCF, on ωB97X-D3(BJ) structures (or in a few cases ωB97X-V's) that the learned potential OrbMol-v2 proposed, with harmonic thermal terms. Each is one reaction of free molecules in the gas, which was listed by rule, and the pair may react faster in another way. Against measurements on small molecules, ωB97M-V missed three of our five marks. Its reaction enthalpies are off by 7 kJ/mol on average (8%) in 27 cases with no transition metal, which passed, and by 20 (24%) in 14 with one, which missed. Its 16 rates of abstraction are off threefold on average, which passed. Its 12 other rates are off twentyfold, and their changes between like cases by 106%, which missed. The worst are its only two of transition metals: Ti(NMe2)4 with NH3 is ten million times too slow, for no known reason, and Fe(CO)4 with H2, which changes spin, 20,000 times too fast. Its 20 activation energies are off by 7 kJ/mol (42%), which missed. In that order CCSD(T), which lacks that Ti case, is off by 6%, 16%, elevenfold, eightfold and 21%. Four more cases have no calculated rate. Nearly all the rates are of silanes and germanes, and none is of Mo, W, Ru, Rh or Ir, nor of an exchange between centres, a silylation, an addition to an oxo or a transfer of O."], "members": [{"member": "SiH4 + HCl → SiH3Cl + H2", "ωB97M-V": -74.5, "PW6B95-D3(BJ)": -76.1, "PBE0-D3(BJ)": -73.2, "r²SCAN-D4": -79.0}, {"member": "SiH4 + HI → SiH3I + H2", "ωB97M-V": -60.9, "PW6B95-D3(BJ)": -64.8, "PBE0-D3(BJ)": -65.4, "r²SCAN-D4": -66.9}], "agreement": {"margin": 4.0, "all methods": {"on_each_member's_sign": {"agree": 2, "disagree": 0}, "on_each_pair's_order": {"agree": 1, "disagree": 0}}, "PW6B95-D3(BJ) against ωB97M-V": {"on_each_member's_sign": {"agree": 2, "disagree": 0}, "on_each_pair's_order": {"agree": 1, "disagree": 0}, "mean_difference": -2.75, "mean_absolute_difference_as_percent_of_the_mean_size": 4.1, "mean_absolute_difference_in_changes_between_members_as_percent_of_their_mean_size": 16.9}, "PBE0-D3(BJ) against ωB97M-V": {"on_each_member's_sign": {"agree": 2, "disagree": 0}, "on_each_pair's_order": {"agree": 1, "disagree": 0}, "mean_difference": -1.6, "mean_absolute_difference_as_percent_of_the_mean_size": 4.3, "mean_absolute_difference_in_changes_between_members_as_percent_of_their_mean_size": 42.6}, "r²SCAN-D4 against ωB97M-V": {"on_each_member's_sign": {"agree": 2, "disagree": 0}, "on_each_pair's_order": {"agree": 1, "disagree": 0}, "mean_difference": -5.25, "mean_absolute_difference_as_percent_of_the_mean_size": 7.8, "mean_absolute_difference_in_changes_between_members_as_percent_of_their_mean_size": 11.0}}}, {"quantity": "the enthalpy of the fastest path's highest saddle over the free reactants at 298 K, in kJ/mol", "methods_and_checks": ["Single points in def2-TZVPD in PySCF, on ωB97X-D3(BJ) structures (or in a few cases ωB97X-V's) that the learned potential OrbMol-v2 proposed, with harmonic thermal terms. Each is one reaction of free molecules in the gas, which was listed by rule, and the pair may react faster in another way. Against measurements on small molecules, ωB97M-V missed three of our five marks. Its reaction enthalpies are off by 7 kJ/mol on average (8%) in 27 cases with no transition metal, which passed, and by 20 (24%) in 14 with one, which missed. Its 16 rates of abstraction are off threefold on average, which passed. Its 12 other rates are off twentyfold, and their changes between like cases by 106%, which missed. The worst are its only two of transition metals: Ti(NMe2)4 with NH3 is ten million times too slow, for no known reason, and Fe(CO)4 with H2, which changes spin, 20,000 times too fast. Its 20 activation energies are off by 7 kJ/mol (42%), which missed. In that order CCSD(T), which lacks that Ti case, is off by 6%, 16%, elevenfold, eightfold and 21%. Four more cases have no calculated rate. Nearly all the rates are of silanes and germanes, and none is of Mo, W, Ru, Rh or Ir, nor of an exchange between centres, a silylation, an addition to an oxo or a transfer of O."], "members": [{"member": "SiH4 + HCl → SiH3Cl + H2", "ωB97M-V": 155.3, "PW6B95-D3(BJ)": 147.6, "PBE0-D3(BJ)": 138.7, "r²SCAN-D4": 135.2}, {"member": "SiH4 + HI → SiH3I + H2", "ωB97M-V": 159.8, "PW6B95-D3(BJ)": 148.6, "PBE0-D3(BJ)": 137.4, "r²SCAN-D4": 137.7}], "agreement": {"margin": 4.0, "all methods": {"on_each_member's_sign": {"agree": 2, "disagree": 0}, "on_each_pair's_order": {"agree": 0, "disagree": 0, "too_close_to_tell": 1}}, "PW6B95-D3(BJ) against ωB97M-V": {"on_each_member's_sign": {"agree": 2, "disagree": 0}, "on_each_pair's_order": {"agree": 0, "disagree": 0, "too_close_to_tell": 1}, "mean_difference": -9.45, "mean_absolute_difference_as_percent_of_the_mean_size": 6.0, "mean_absolute_difference_in_changes_between_members_as_percent_of_their_mean_size": 77.8}, "PBE0-D3(BJ) against ωB97M-V": {"on_each_member's_sign": {"agree": 2, "disagree": 0}, "on_each_pair's_order": {"agree": 0, "disagree": 0, "too_close_to_tell": 1}, "mean_difference": -19.5, "mean_absolute_difference_as_percent_of_the_mean_size": 12.4, "mean_absolute_difference_in_changes_between_members_as_percent_of_their_mean_size": 128.9}, "r²SCAN-D4 against ωB97M-V": {"on_each_member's_sign": {"agree": 2, "disagree": 0}, "on_each_pair's_order": {"agree": 0, "disagree": 0, "too_close_to_tell": 1}, "mean_difference": -21.1, "mean_absolute_difference_as_percent_of_the_mean_size": 13.4, "mean_absolute_difference_in_changes_between_members_as_percent_of_their_mean_size": 44.4}}}]}